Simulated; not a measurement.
{"formula": "Ca3Ni6GaB2", "space_group": "R-3m", "property": "orbital make-up of the electronic states", "method": {"name": "r²SCAN, with Löwdin's projections of the states", "program": "our DFT code", "known_error": "In our tests on 61 crystals, our DFT code and VASP agreed within 0.05 eV on a centre and 1 point on a share nine times in ten, but another choice of orbitals often changes a share by 10 to 60% of itself, and typically moves a centre by 0.1 eV, or by 0.3 for an early metal's d and 0.7 for a metal's p."}, "notes": ["Our DFT code projects the states on free atoms' orbitals, made orthogonal by Löwdin's method, and our own script averages over energy, so counts and shares are approximate.", "A shell's centre is the mean energy of the middle 80% of its filled states, over all its element's atoms, and its marks are the means around their 10% and 90% points. Its count includes its share of the bonds, so a formally empty shell has one too.", "Energies are from the Fermi level, and states are counted down to −12 eV, or −17 for Ga 4s, Ga 4p and B 2p. A shell may have gaps between its marks, so its centre is a mean and needn't be a level. Weight in a distant band can pull a mark far out, and the centre too.", "Densities of states are of both spins, and are converged to about 5%, except beside narrow peaks and in dips. Those at the Fermi level are averaged over about 0.1 eV, so beside a steep edge they take in its tail.", "The rest of the states lies in shells that aren't named, such as most elements' outer s, or in no orbital, as between the atoms. Most metals' empty p shells aren't projected on, so their neighbours' counts and shares take in part of that weight.", "The empty d shell of Ca is projected on for the shares, and not for the counts.", "The d shell of Ca is wide enough to take in part of the neighbours' states, so its weight at the Fermi level can be too high."], "values": {"filled_shells": {"Ni 3d": {"electrons_per_atom": 8.9, "centre_eV": -2.19, "lower_mark_eV": -3.9, "upper_mark_eV": -1.2}, "Ga 4s": {"electrons_per_atom": 1.4, "centre_eV": -6.81, "lower_mark_eV": -7.9, "upper_mark_eV": -3.4}, "Ga 4p": {"electrons_per_atom": 3.1, "centre_eV": -2.45, "lower_mark_eV": -4.7, "upper_mark_eV": -0.4}, "B 2p": {"electrons_per_atom": 2.9, "centre_eV": -4.26, "lower_mark_eV": -6.0, "upper_mark_eV": -1.3}}, "states_at_the_fermi_level_per_eV_per_atom": 0.5, "mean_states_per_eV_per_atom_in_ranges_from_the_fermi_level": {"−1.5 to 0 eV": 0.87, "−0.3 to 0 eV": 0.45, "0 to 0.3 eV": 0.53, "0 to 1.5 eV": 0.43}, "shares_at_the_fermi_level_percent": {"Ni 3d": 47, "Ca 3d": 14, "Ga 4p": 13, "B 2p": 10, "the rest": 15}, "states_at_the_fermi_level_per_eV_per_atom_of_its_element": {"Ca 3d": 0.28, "Ni 3d": 0.47, "Ga 4s": 0.027, "Ga 4p": 0.77, "B 2p": 0.3}}, "structure": {"cell": {"a": 5.208, "c": 20.917}, "sites": [["Ca", "3a", 0, 0, 0], ["Ca", "6c", 0, 0, 0.144], ["Ni", "18h", 0.1642, 0.8358, 0.3974], ["Ga", "3b", 0, 0, 0.5], ["B", "6c", 0, 0, 0.3306]], "relaxed_in": "r²SCAN", "starting_structure": "a guess, made by putting other elements into another crystal's structure, and relaxing or resizing it with learned potentials"}, "ground_state": {"method": "r²SCAN", "program": "our DFT code", "energy_above_hull_meV_per_atom": 0, "magnetic_order": "none"}, "notes_on_the_results": {"notes": ["Within 1.5 eV of the Fermi level the density of states, per eV and atom and averaged over about 0.1 eV, is highest (2.77) at −1.40 eV. It stays above half of that from −2.93 to −1.23 eV, which reaches beyond those 1.5 eV. Within 1.5 eV of the Fermi level it is lowest (0.26) at −0.40 eV."]}, "run_times": {"this_property": ["Our DFT code, r²SCAN single point with density of states, 2 runs (12 atoms, 8×8×8 k-mesh, 15×15×15 k-mesh for the density of states): 32 to 49 s each on 16 vCPUs.", "Of these, the runs added for the analysis of the shells (methods run: r²SCAN) used 8.5 vCPU-minutes.", "Of these, the runs added for the analysis of the Fermi level (methods run: r²SCAN) used 13 vCPU-minutes.", "A calculation may also rest on runs that weren't added for it."]}}